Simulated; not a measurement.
{"material": "Pm-3m YPt₃(100) on I-42m Cu₂ZnGeSe₄(001)", "family": "metals on semiconductors and insulators", "design": {"substrate": "Cu2ZnGeSe4", "film": "YPt3", "fit": 1}, "method": "One abrupt interface between two stoichiometric slabs in vacuum, at 0 K, with the film strained to the substrate. Indices are on the axes of each space group's standard setting. Each crystal was relaxed beforehand in r²SCAN+rVV10 in VASP. The learned potential PET-MAD ranked its faces and endings, and with D3 chose the arrangement, and but for magnetic metals and some other magnets set the film's thinning and inner displacements and each slab's far face, which DFT holds as they are. r²SCAN+rVV10 in our DFT code (PAW, 480 eV, dipole correction) relaxed up to 6 Å on each side of the interface, and the same atoms of each slab alone, for up to three pairs of endings. The values are those of the pair with the highest work of separation less the cost of its two cuts, which is the potential's less what the bare slabs gain in DFT. Band edges are those of the unstrained bulk crystals in HSE06, plus any spin–orbit shift from r²SCAN in VASP, lined up by the atoms' potentials in each slab's middle, and followed to the interface along any field there.", "check_against_measurements": {"summary": "The barriers were compared with published measurements on 249 pairs, whatever face was measured and with a pair's two barriers related by its measured gap, and were 0.45 eV off for electrons and 0.53 for holes (root mean square), with the largest misses on wide gaps. Their differences between two substrates under one metal beat predicting none, though for electrons only narrowly without the gaps of over 5 eV, but those between two metals on one substrate didn't: they were 0.44 eV off against 0.38, though 70% of those measured at 0.2 eV or more had the right sign. The works were compared with those of 62 pairs, mostly from liquid drops on ceramics or glass and then raised by 28% (the median by which the solid metals' calculated surface energies exceed their liquids' measured surface tensions), and were 0.76 J/m² too high on average, most of all on nitrides, SiC and diamond, and their differences were worse than predicting none (1.04 against 0.54 J/m²). The dipole is unchecked. Where two metals' barriers were calculated to differ by 0.65 eV or more, the measured difference was typically a third of that, so a ranking of metals is the calculation's, and may not hold in real contacts. The 25 electron barriers that were calculated at 0.6 eV or less, with 1.5 eV or more for holes, were 0.5 eV too low on average. About a fifth of the library was added after this comparison: most of its magnets, ordered alloys and semimetals, every crystal of over 24 atoms, and those with Pr, Nd or a noble gas. Eleven electron barriers with those metals, seven of them Cr's, were then 0.77 eV off, or 0.43 without Cr on BN, which was 2.2 eV too low. Three more were stopped unfinished.", "properties": {"electron barrier": {"bar": "missed, with an error in a change of substrate of 0.63 eV, against a bar of 0.40 and 1.31 for predicting no change", "least_change_taken_as_resolved": "0.65 eV"}, "hole barrier": {"bar": "missed, with an error in a change of substrate of 0.80 eV, against a bar of 0.40 and 1.71 for predicting no change", "least_change_taken_as_resolved": "0.8 eV"}}, "failed": {"a barrier's change between two metals on one substrate": "an error of 0.44 eV, against a bar of 0.40 and 0.38 for predicting no change", "work of separation": "an error in a change of 1.04 J/m², against a bar of 0.45 and 0.54 for predicting no change"}}, "warnings": ["Nothing tests how far the two crystals would react in time, or whether this interface could be grown. Other faces, endings or oxygen contents can give very different values."], "caution": "Some of these results are doubtful; see the notes after them.", "substrate": {"formula": "Cu2ZnGeSe4", "space_group": "I-42m", "lattice_lengths_A": [5.562, 5.562, 11.136], "face": "(001)", "cells_in_the_ending": 1, "outer_planes_before_relaxing": "Cu, Se₂ at 1.3 Å, ZnGe at 2.8 Å (the cut goes through a plane of Cu₂, and leaves it partly filled, with Cu)", "on_the_relaxed_bare_face": "each element's outermost atom lies at a depth of 0.0 Å for Cu, 0.2 Å for Se, 1.6 Å for Zn and 1.7 Å for Ge", "hse06_gap_eV": 0.8, "r2scan_rvv10_gap_without_spin_orbit_coupling_eV": 0.11, "spin_orbit_coupling_included": true, "bare_ionisation_energy_eV": 5.18, "bare_electron_affinity_eV": 4.38}, "film": {"formula": "YPt3", "space_group": "Pm-3m", "lattice_lengths_A": [4.088, 4.088, 4.088], "face": "(100)", "cells_in_the_ending": 1, "outer_planes_before_relaxing": "YPt, Pt₂ at 2.0 Å", "on_the_relaxed_bare_face": "each element's outermost atom lies at a depth of 0.0 Å for Y and 0.3 Å for Pt", "note": "The lattice lengths are the unstrained crystal's, and the bare levels the strained film's.", "bare_work_function_eV": 3.94}, "fit": "2 cells of YPt₃(100) on 1 of Cu₂ZnGeSe₄(001), with [01-1] along [100], in 30.9 Å² and 56 atoms; the film is strained by −3.8% and −3.8% in the plane and +3.8% along its normal", "values": {"electron_barrier_eV": 0.33, "hole_barrier_eV": 0.47, "work_of_separation_J_per_m2": 1.74, "shortest_distance_across_A": 2.42, "interface_dipole_eV": -0.77}, "standard_errors": {"electron_barrier_eV": 0.2, "hole_barrier_eV": 0.2, "interface_dipole_eV": 0.2}, "definitions": {"electron_barrier_eV": "The substrate's conduction edge less the Fermi level.", "hole_barrier_eV": "The Fermi level less the substrate's valence edge.", "work_of_separation_J_per_m2": "The energy to part the interface into two relaxed slabs, with the film still strained.", "shortest_distance_across_A": "The shortest distance between an atom of the substrate and one of the film.", "interface_dipole_eV": "How far joining raises the film's levels against the substrate's, from where a common vacuum level puts them.", "standard_errors": "Rough allowances for tied endings, a field in a slab, charge in r²SCAN's bands or a semimetal's gap on the k-mesh. They aren't statistical, and leave out the method's own error."}, "search": ["the learned potential PET-MAD, with D3's dispersion, relaxed 32 placings of 2 pairs of endings, and has a work of separation of 1.71 J/m² for this one", "Cu₂ZnGeSe₄ ends, before relaxing and in one cell of its face, in Cu, Se₂ at 1.3 Å, ZnGe at 2.8 Å (the cut goes through a plane of Cu₂, and leaves it partly filled, with Cu)", "YPt₃ ends, before relaxing and in one cell of its face, in YPt, Pt₂ at 2.0 Å"], "other_endings": ["in the same DFT with YPt₃ ending in Pt₂, YPt at 2.0 Å, which ranks 0.29 J/m² behind: electron barrier 0.22 eV, hole barrier 0.58 eV, dipole +0.50 eV and work of separation 1.39 J/m², with a bare work function of 5.09 eV for YPt₃ and Pt–Cu nearest across (its joined cell's furthest atom, of Cu, moved 0.38 Å; less sure, for charge in r²SCAN's own bands)"], "bonding": "shortest distance across 2.42 Å (Pt–Se, the film's atom first); contacts within 1.17 times their covalent radii and 0.7 Å of both atoms' shortest: Pt–Se 6.5 per nm² at 2.42–2.62 Å, Pt–Cu 3.2 per nm² at 2.69 Å, Y–Se 9.7 per nm² at 2.98–3.07 Å, Y–Cu 6.5 per nm² at 3.04–3.05 Å", "structure": {"cell_A": [[5.562, 0.0, 0.0], [0.0, 5.562, 0.0], [0.0, 0.0, 46.08]], "symbols": "Cu Se Se Zn Ge Se Se Cu Cu Se Se Zn Ge Se Se Cu Cu Se Se Zn Ge Se Se Cu Cu Se Se Zn Ge Se Se Cu Pt Pt Y Pt Pt Pt Y Pt Pt Pt Y Pt Pt Pt Y Pt Pt Pt Y Pt Pt Pt Y Pt", "substrate_atoms": 32, "positions_from_the_learned_potential_A": [[2.78, 0.02, 6.66], [1.17, 4.06, 6.85], [4.4, 1.51, 6.85], [2.78, 2.78, 8.26], [5.56, 5.56, 8.32], [4.18, 4.2, 9.76], [1.37, 1.36, 9.76], [5.56, 2.78, 11.1], [2.78, 5.56, 11.1], [4.14, 1.42, 12.45], [1.42, 4.14, 12.45], [5.56, 5.56, 13.89], [2.78, 2.78, 13.89], [1.42, 1.42, 15.33], [4.14, 4.14, 15.33], [2.78, 5.56, 16.67], [5.56, 2.78, 16.67], [1.36, 4.2, 18.01], [4.2, 1.36, 18.01], [2.78, 2.78, 19.45], [5.56, 5.56, 19.45], [4.2, 4.2, 20.89], [1.36, 1.36, 20.89], [0.06, 2.84, 22.28], [2.69, 5.47, 22.22], [4.12, 1.38, 23.43], [1.41, 4.19, 23.73], [5.52, 0.19, 25.03], [3.01, 2.81, 25.09], [0.84, 2.1, 26.59], [3.37, 5.56, 26.72], [4.74, 3.7, 26.51], [1.5, 4.2, 39.42], [4.28, 4.2, 39.42], [0.1, 0.03, 37.37], [0.1, 2.81, 37.34], [1.5, 4.2, 35.24], [4.28, 4.2, 35.24], [0.1, 0.03, 33.12], [0.11, 2.81, 33.14], [1.48, 4.2, 31.0], [4.27, 4.19, 31.0], [0.08, 0.09, 28.69], [0.03, 2.88, 28.99], [4.28, 1.42, 39.42], [1.5, 1.42, 39.42], [2.88, 2.81, 37.37], [2.88, 0.03, 37.34], [4.28, 1.42, 35.24], [1.49, 1.42, 35.24], [2.88, 2.81, 33.13], [2.89, 0.02, 33.14], [4.27, 1.44, 31.0], [1.47, 1.44, 30.99], [2.84, 2.8, 28.66], [2.84, 0.03, 29.11]], "relaxed_positions_A": [[2.78, 0.02, 6.66], [1.17, 4.06, 6.85], [4.4, 1.51, 6.85], [2.78, 2.78, 8.26], [5.56, 5.56, 8.32], [4.18, 4.2, 9.76], [1.37, 1.36, 9.76], [5.56, 2.78, 11.1], [2.78, 5.56, 11.1], [4.14, 1.42, 12.45], [1.42, 4.14, 12.45], [5.56, 5.56, 13.89], [2.78, 2.78, 13.89], [1.42, 1.42, 15.33], [4.14, 4.14, 15.33], [2.78, 5.56, 16.67], [5.56, 2.78, 16.67], [1.36, 4.2, 18.01], [4.2, 1.36, 18.01], [2.78, 2.78, 19.45], [5.56, 5.56, 19.45], [4.2, 4.2, 20.89], [1.36, 1.36, 20.89], [0.07, 2.84, 22.26], [2.73, 5.51, 22.2], [4.15, 1.38, 23.45], [1.45, 4.19, 23.68], [5.53, 0.11, 25.03], [3.03, 2.84, 25.08], [0.78, 2.14, 26.6], [3.29, 5.56, 26.73], [4.71, 3.75, 26.55], [1.48, 4.2, 39.47], [4.26, 4.2, 39.47], [0.09, 0.03, 37.42], [0.09, 2.81, 37.4], [1.48, 4.2, 35.29], [4.26, 4.2, 35.29], [0.09, 0.03, 33.16], [0.1, 2.81, 33.17], [1.45, 4.21, 31.02], [4.25, 4.2, 31.01], [0.05, 0.12, 28.73], [-0.02, 2.91, 28.97], [4.26, 1.42, 39.47], [1.48, 1.42, 39.47], [2.87, 2.81, 37.42], [2.87, 0.03, 37.4], [4.26, 1.42, 35.29], [1.48, 1.42, 35.29], [2.87, 2.81, 33.16], [2.87, 0.02, 33.17], [4.24, 1.44, 31.01], [1.45, 1.45, 31.0], [2.78, 2.8, 28.71], [2.81, 0.03, 29.1]], "largest_force_eV_per_A": 0.026}, "notes_on_the_results": {"known_limit": "Against measurements of liquid metals on crystals with a gap, this method's works of separation did worse than predicting no change. They are those of ideal, clean faces, and can be many times the measured ones, above all on diamond, SiC and nitrides. Our DFT code often warns that a k-mesh, which is shifted off Γ, lacks the crystal's symmetry. For 107 bulk crystals with that warning, the HSE06 gaps were within 0.1 eV of VASP's. Its effect on the slabs is untested. ", "warnings": ["Cu₂ZnGeSe₄'s bare levels, and so the dipole, are those of its partly filled plane, and may be far from a real surface's. So may the line-up, where the crystals hardly bond.", "The Fermi level has reached r²SCAN's own valence band, whose carriers hold it back, so the barriers are less sure. The edges are read just behind the relaxed atoms.", "The joined cell has rearranged, moving an atom of Cu in Cu₂ZnGeSe₄ by 1.8 Å, and another search could end elsewhere."]}, "run_times": ["structure search with the learned potential PET-MAD and D3 (56 atoms): 158 s on 16 vCPUs (AMD EPYC).", "r²SCAN+rVV10 potentials and edges of a bulk crystal in our DFT code (8 atoms): 9 s on 16 vCPUs (Intel Xeon).", "HSE06 band edges of a bulk crystal in our DFT code (8 atoms): 12 s on 16 vCPUs (AMD EPYC).", "r²SCAN+rVV10 relaxation of a slab in our DFT code, 5 runs (24 to 56 atoms): 44 to 214 s each on 16 vCPUs (AMD EPYC, Intel Xeon).", "r²SCAN+rVV10 single point of a slab in our DFT code, 5 runs (24 to 56 atoms): 20 to 212 s each on 16 vCPUs (AMD EPYC, Intel Xeon)."]}